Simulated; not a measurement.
{"material": "Im-3m Na(110) on Pnma YCrO₃(100)", "family": "metals on semiconductors and insulators", "design": {"substrate": "YCrO3", "film": "Na", "fit": 1}, "method": "One abrupt interface between two stoichiometric slabs in vacuum, at 0 K, with the film strained to the substrate. Indices are on the axes of each space group's standard setting. Each crystal was relaxed beforehand in r²SCAN+rVV10 in VASP. The learned potential PET-MAD ranked its faces and endings, and with D3 chose the arrangement, and but for magnetic metals and some other magnets set the film's thinning and inner displacements and each slab's far face, which DFT holds as they are. r²SCAN+rVV10 in our DFT code (PAW, 480 eV, dipole correction) relaxed up to 6 Å on each side of the interface, and the same atoms of each slab alone, for up to three pairs of endings. The values are those of the pair with the highest work of separation less the cost of its two cuts, which is the potential's less what the bare slabs gain in DFT. Band edges are those of the unstrained bulk crystals in HSE06, plus any spin–orbit shift from r²SCAN in VASP, lined up by the atoms' potentials in each slab's middle, and followed to the interface along any field there.", "check_against_measurements": {"summary": "The barriers were compared with published measurements on 249 pairs, whatever face was measured and with a pair's two barriers related by its measured gap, and were 0.45 eV off for electrons and 0.53 for holes (root mean square), with the largest misses on wide gaps. Their differences between two substrates under one metal beat predicting none, though for electrons only narrowly without the gaps of over 5 eV, but those between two metals on one substrate didn't: they were 0.44 eV off against 0.38, though 70% of those measured at 0.2 eV or more had the right sign. The works were compared with those of 62 pairs, mostly from liquid drops on ceramics or glass and then raised by 28% (the median by which the solid metals' calculated surface energies exceed their liquids' measured surface tensions), and were 0.76 J/m² too high on average, most of all on nitrides, SiC and diamond, and their differences were worse than predicting none (1.04 against 0.54 J/m²). The dipole is unchecked. Where two metals' barriers were calculated to differ by 0.65 eV or more, the measured difference was typically a third of that, so a ranking of metals is the calculation's, and may not hold in real contacts. The 25 electron barriers that were calculated at 0.6 eV or less, with 1.5 eV or more for holes, were 0.5 eV too low on average. About a fifth of the library was added after this comparison: most of its magnets, ordered alloys and semimetals, every crystal of over 24 atoms, and those with Pr, Nd or a noble gas. Eleven electron barriers with those metals, seven of them Cr's, were then 0.77 eV off, or 0.43 without Cr on BN, which was 2.2 eV too low. Three more were stopped unfinished.", "properties": {"electron barrier": {"bar": "missed, with an error in a change of substrate of 0.63 eV, against a bar of 0.40 and 1.31 for predicting no change", "least_change_taken_as_resolved": "0.65 eV"}, "hole barrier": {"bar": "missed, with an error in a change of substrate of 0.80 eV, against a bar of 0.40 and 1.71 for predicting no change", "least_change_taken_as_resolved": "0.8 eV"}}, "failed": {"a barrier's change between two metals on one substrate": "an error of 0.44 eV, against a bar of 0.40 and 0.38 for predicting no change", "work of separation": "an error in a change of 1.04 J/m², against a bar of 0.45 and 0.54 for predicting no change"}}, "known_limit": "Against measurements of liquid metals on crystals with a gap, this method's works of separation did worse than predicting no change. They are those of ideal, clean faces, and can be many times the measured ones, above all on diamond, SiC and nitrides.", "warnings": ["HSE06 can miss a magnet's gap by over 1 eV. It makes those of iron(III)'s and chromium(III)'s oxides too wide, and those of manganese(II)'s compounds too narrow.", "Nothing tests how far the two crystals would react in time, or whether this interface could be grown. Other faces, endings or oxygen contents can give very different values."], "substrate": {"formula": "YCrO3", "space_group": "Pnma", "lattice_lengths_A": [5.527, 7.524, 5.227], "face": "(100)", "cells_in_the_ending": 1, "outer_planes_before_relaxing": "O₂, YO at 0.8 Å, Cr₂O at 1.2 Å, Y at 1.5 Å", "on_the_relaxed_bare_face": "each element's outermost atom lies at a depth of 0.0 Å for O, 0.7 Å for Y and 0.9 Å for Cr", "space_group_note": "The group is that without the spins. The cell was relaxed in a magnetic order of lower symmetry.", "hse06_gap_eV": 4.43, "r2scan_rvv10_gap_without_spin_orbit_coupling_eV": 2.53, "spin_orbit_coupling_included": false, "bare_ionisation_energy_eV": 6.51, "bare_electron_affinity_eV": 2.08}, "film": {"formula": "Na", "space_group": "Im-3m", "lattice_lengths_A": [4.183, 4.183, 4.183], "face": "(110)", "cells_in_the_ending": 1, "outer_planes_before_relaxing": "Na, Na at 3.0 Å", "note": "The lattice lengths are the unstrained crystal's, and the bare levels the strained film's.", "bare_work_function_eV": 2.84}, "fit": "6 cells of Na(110) on 2 of YCrO₃(100), with [1-1-1] along [010], in 78.7 Å² and 164 atoms; the film is strained by +3.8% and +2.0% in the plane and −2.1% along its normal", "values": {"electron_barrier_eV": 1.9, "hole_barrier_eV": 2.54, "work_of_separation_J_per_m2": 1.09, "shortest_distance_across_A": 2.24, "interface_dipole_eV": -1.13}, "standard_errors": {}, "definitions": {"electron_barrier_eV": "The substrate's conduction edge less the Fermi level.", "hole_barrier_eV": "The Fermi level less the substrate's valence edge.", "work_of_separation_J_per_m2": "The energy to part the interface into two relaxed slabs, with the film still strained.", "shortest_distance_across_A": "The shortest distance between an atom of the substrate and one of the film.", "interface_dipole_eV": "How far joining raises the film's levels against the substrate's, from where a common vacuum level puts them."}, "search": ["the learned potential PET-MAD, with D3's dispersion, relaxed 32 placings, and has a work of separation of 0.98 J/m² for this one", "YCrO₃ ends, before relaxing and in one cell of its face, in O₂, YO at 0.8 Å, Cr₂O at 1.2 Å, Y at 1.5 Å", "the potential has no spin, and was given Ga in place of Cr"], "other_endings": [], "bonding": "shortest distance across 2.24 Å (Na–O, the film's atom first); contacts within 1.17 times their covalent radii and 0.7 Å of both atoms' shortest: Na–O 14.0 per nm² at 2.24–2.65 Å, Na–Y 1.3 per nm² at 3.00 Å, Na–Cr 3.8 per nm² at 3.01–3.20 Å", "magnetism": ["bulk YCrO₃ is antiferromagnetic, with 2.8 µB on Cr, which came lowest from 4 collinear starts in VASP's r²SCAN before it was relaxed, by 7 meV for each magnetic atom; longer and non-collinear orders weren't tried, and the real crystal's may differ", "in our DFT code's spheres, which differ from VASP's, its magnetic atoms nearest the interface have 2.6 µB on Cr, against 2.2 µB on Cr at the bare face; inside the slab they have 2.3 µB on Cr", "YCrO₃'s cells are counted as magnetic ones, and its slab's moments needn't cancel", "YCrO₃'s edges leave out spin–orbit coupling", "with spins started as in the bulk, the joined cell has 0.0 µB, and its parts 0.0"], "moments_of_the_structures_atoms_bohr_magnetons": [-0.04, 0.04, -0.0, 0.0, 2.22, -2.22, -0.0, -0.0, -0.01, 0.01, -0.0, 0.0, 0.0, -0.0, -2.31, 2.31, 0.0, -0.0, 0.0, -0.0, -0.01, 0.01, 0.0, -0.0, 2.33, -2.33, 0.0, -0.0, -0.0, 0.0, 0.0, -0.0, -0.0, 0.0, -2.33, 2.33, 0.0, -0.0, 0.0, -0.0, -0.0, 0.0, -0.0, -0.0, 2.33, -2.33, 0.0, -0.0, 0.0, 0.0, -0.0, 0.0, -0.0, 0.0, -2.3, 2.3, 0.0, -0.0, -0.01, 0.01, 0.0, -0.0, -0.0, -0.0, 2.59, -2.57, 0.0, 0.0, -0.03, 0.03, -0.04, 0.04, -0.0, 0.0, 2.22, -2.22, -0.0, -0.0, -0.01, 0.01, -0.0, 0.0, 0.0, -0.0, -2.31, 2.31, 0.0, -0.0, 0.0, -0.0, -0.01, 0.01, 0.0, -0.0, 2.33, -2.33, 0.0, -0.0, -0.0, 0.0, 0.0, -0.0, 0.0, 0.0, -2.33, 2.33, 0.0, -0.0, 0.0, -0.0, -0.0, 0.0, -0.0, -0.0, 2.33, -2.33, -0.0, 0.0, 0.0, -0.0, -0.0, 0.0, -0.0, 0.0, -2.3, 2.3, 0.0, -0.0, -0.01, 0.01, 0.0, -0.01, 0.0, 0.0, 2.55, -2.55, 0.0, -0.0, -0.04, 0.04, -0.01, -0.0, -0.01, 0.01, -0.0, -0.0, -0.01, 0.0, 0.0, -0.0, -0.01, -0.0, 0.0, 0.0, 0.01, -0.0, 0.0, 0.0, 0.01, -0.0, -0.0, 0.0, 0.01, 0.0], "structure": {"cell_A": [[0.0, 7.524, 0.0], [-10.454, 0.0, 0.0], [0.0, 0.0, 43.2]], "symbols": "O O Y O Cr Cr O Y O O O O Y O Cr Cr O Y O O O O Y O Cr Cr O Y O O O O Y O Cr Cr O Y O O O O Y O Cr Cr O Y O O O O Y O Cr Cr O Y O O O O Y O Cr Cr O Y O O O O Y O Cr Cr O Y O O O O Y O Cr Cr O Y O O O O Y O Cr Cr O Y O O O O Y O Cr Cr O Y O O O O Y O Cr Cr O Y O O O O Y O Cr Cr O Y O O O O Y O Cr Cr O Y O O Na Na Na Na Na Na Na Na Na Na Na Na Na Na Na Na Na Na Na Na Na Na Na Na", "substrate_atoms": 140, "positions_from_the_learned_potential_A": [[-1.74, 3.61, 7.1], [-1.74, 0.15, 7.1], [-2.49, 5.64, 7.7], [-4.69, 1.88, 7.71], [-5.35, 0.13, 8.07], [-5.35, 3.64, 8.07], [-0.31, 5.64, 8.04], [-2.57, 1.88, 8.22], [-3.68, 4.16, 9.05], [-3.68, 7.13, 9.05], [-1.0, 3.37, 9.75], [-1.0, 0.38, 9.75], [-5.09, 5.64, 10.35], [-3.18, 1.88, 10.52], [-2.64, 0.02, 10.74], [-2.64, 3.74, 10.74], [-2.09, 5.64, 10.87], [-0.1, 1.88, 11.16], [-4.2, 4.18, 11.87], [-4.2, 7.11, 11.87], [-1.61, 3.35, 12.43], [-1.61, 0.41, 12.43], [-2.71, 5.64, 13.15], [-4.67, 1.88, 13.33], [-5.23, 0.0, 13.53], [-5.23, 3.76, 13.53], [-0.56, 5.64, 13.72], [-2.52, 1.88, 13.91], [-3.62, 4.17, 14.62], [-3.62, 7.12, 14.62], [-1.01, 3.35, 15.2], [-1.01, 0.41, 15.2], [-5.13, 5.64, 15.91], [-3.17, 1.88, 16.1], [-2.61, 0.0, 16.29], [-2.61, 3.76, 16.29], [-2.06, 5.64, 16.49], [-0.1, 1.88, 16.67], [-4.22, 4.17, 17.39], [-4.22, 7.12, 17.39], [-1.61, 3.35, 17.96], [-1.61, 0.41, 17.96], [-2.71, 5.64, 18.68], [-4.67, 1.88, 18.86], [-5.23, 0.0, 19.06], [-5.23, 3.76, 19.06], [-0.56, 5.64, 19.25], [-2.52, 1.88, 19.43], [-3.62, 4.17, 20.15], [-3.62, 7.12, 20.15], [-1.01, 3.35, 20.77], [-1.01, 0.41, 20.77], [-5.14, 5.64, 21.41], [-3.15, 1.88, 21.74], [-2.61, 7.5, 21.82], [-2.61, 3.79, 21.82], [-2.05, 5.65, 22.08], [-0.14, 1.88, 22.24], [-4.23, 4.17, 22.89], [-4.22, 7.11, 22.9], [-1.6, 3.4, 23.59], [-1.6, 0.37, 23.59], [-2.69, 5.65, 24.3], [-4.88, 1.88, 24.56], [-5.16, 7.41, 24.54], [-5.16, 3.87, 24.53], [-0.6, 5.65, 25.07], [-2.68, 1.89, 24.87], [-3.59, 4.0, 25.63], [-3.6, 7.29, 25.65], [-6.97, 3.61, 7.1], [-6.96, 0.15, 7.1], [-7.72, 5.64, 7.7], [-9.92, 1.88, 7.71], [-0.12, 0.13, 8.07], [-0.13, 3.64, 8.07], [-5.54, 5.64, 8.04], [-7.8, 1.88, 8.22], [-8.91, 4.16, 9.05], [-8.9, 7.13, 9.05], [-6.23, 3.37, 9.75], [-6.23, 0.38, 9.75], [-10.32, 5.64, 10.35], [-8.41, 1.88, 10.52], [-7.86, 0.02, 10.74], [-7.86, 3.74, 10.74], [-7.31, 5.64, 10.87], [-5.33, 1.88, 11.16], [-9.43, 4.18, 11.87], [-9.43, 7.11, 11.87], [-6.83, 3.35, 12.43], [-6.83, 0.41, 12.43], [-7.94, 5.64, 13.15], [-9.9, 1.88, 13.33], [0.0, 0.0, 13.53], [0.0, 3.76, 13.53], [-5.78, 5.64, 13.72], [-7.75, 1.88, 13.91], [-8.85, 4.17, 14.62], [-8.85, 7.12, 14.62], [-6.23, 3.35, 15.2], [-6.23, 0.41, 15.2], [-10.36, 5.64, 15.91], [-8.4, 1.88, 16.1], [-7.84, 0.0, 16.29], [-7.84, 3.76, 16.29], [-7.28, 5.64, 16.49], [-5.32, 1.88, 16.67], [-9.45, 4.17, 17.39], [-9.45, 7.12, 17.39], [-6.83, 3.35, 17.96], [-6.83, 0.41, 17.96], [-7.94, 5.64, 18.68], [-9.9, 1.88, 18.86], [0.0, 0.0, 19.06], [0.0, 3.76, 19.06], [-5.78, 5.64, 19.25], [-7.75, 1.88, 19.43], [-8.85, 4.17, 20.15], [-8.85, 7.12, 20.15], [-6.24, 3.35, 20.76], [-6.24, 0.41, 20.76], [-10.36, 5.64, 21.41], [-8.39, 1.88, 21.74], [-7.84, 7.5, 21.81], [-7.84, 3.79, 21.81], [-7.28, 5.64, 22.07], [-5.35, 1.88, 22.22], [-9.47, 4.18, 22.9], [-9.46, 7.11, 22.89], [-6.8, 3.38, 23.55], [-6.8, 0.37, 23.55], [-7.93, 5.64, 24.27], [-10.1, 1.89, 24.55], [-10.39, 7.42, 24.56], [-10.4, 3.88, 24.56], [-5.83, 5.64, 24.96], [-7.91, 1.87, 24.81], [-8.8, 3.96, 25.6], [-8.78, 7.33, 25.57], [-4.08, 6.5, 36.1], [-2.34, 0.22, 33.21], [-4.1, 6.49, 30.46], [-2.25, 7.48, 27.61], [-7.56, 0.23, 36.1], [-5.82, 1.48, 33.21], [-7.57, 0.13, 30.01], [-5.31, 1.76, 27.35], [-0.59, 1.48, 36.1], [-9.31, 2.73, 33.21], [-0.61, 1.46, 30.43], [-9.84, 2.07, 27.24], [-4.08, 2.73, 36.1], [-2.34, 3.98, 33.21], [-4.07, 2.77, 30.46], [-2.31, 3.86, 27.61], [-7.56, 3.99, 36.1], [-5.82, 5.24, 33.21], [-7.51, 3.89, 30.03], [-4.97, 5.59, 27.06], [-0.59, 5.24, 36.1], [-9.31, 6.49, 33.21], [-0.55, 5.23, 30.41], [-9.49, 5.69, 27.08]], "relaxed_positions_A": [[-1.74, 3.61, 7.1], [-1.74, 0.15, 7.1], [-2.49, 5.64, 7.7], [-4.69, 1.88, 7.71], [-5.35, 0.13, 8.07], [-5.35, 3.64, 8.07], [-0.31, 5.64, 8.04], [-2.57, 1.88, 8.22], [-3.68, 4.16, 9.05], [-3.68, 7.13, 9.05], [-1.0, 3.37, 9.75], [-1.0, 0.38, 9.75], [-5.09, 5.64, 10.35], [-3.18, 1.88, 10.52], [-2.64, 0.02, 10.74], [-2.64, 3.74, 10.74], [-2.09, 5.64, 10.87], [-0.1, 1.88, 11.16], [-4.2, 4.18, 11.87], [-4.2, 7.11, 11.87], [-1.61, 3.35, 12.43], [-1.61, 0.41, 12.43], [-2.71, 5.64, 13.15], [-4.67, 1.88, 13.33], [-5.23, 0.0, 13.53], [-5.23, 3.76, 13.53], [-0.56, 5.64, 13.72], [-2.52, 1.88, 13.91], [-3.62, 4.17, 14.62], [-3.62, 7.12, 14.62], [-1.01, 3.35, 15.2], [-1.01, 0.41, 15.2], [-5.13, 5.64, 15.91], [-3.17, 1.88, 16.1], [-2.61, 0.0, 16.29], [-2.61, 3.76, 16.29], [-2.06, 5.64, 16.49], [-0.1, 1.88, 16.67], [-4.22, 4.17, 17.39], [-4.22, 7.12, 17.39], [-1.61, 3.35, 17.96], [-1.61, 0.41, 17.96], [-2.71, 5.64, 18.68], [-4.67, 1.88, 18.86], [-5.23, 0.0, 19.06], [-5.23, 3.76, 19.06], [-0.56, 5.64, 19.25], [-2.52, 1.88, 19.43], [-3.62, 4.17, 20.15], [-3.62, 7.12, 20.15], [-1.01, 3.35, 20.71], [-1.01, 0.41, 20.71], [-5.12, 5.64, 21.45], [-3.15, 1.88, 21.72], [-2.6, 7.5, 21.81], [-2.61, 3.79, 21.82], [-2.04, 5.64, 22.03], [-0.12, 1.88, 22.19], [-4.19, 4.17, 22.89], [-4.19, 7.11, 22.89], [-1.59, 3.41, 23.47], [-1.59, 0.36, 23.48], [-2.73, 5.65, 24.25], [-4.86, 1.88, 24.46], [-5.23, 7.47, 24.61], [-5.23, 3.8, 24.61], [-0.62, 5.65, 25.07], [-2.71, 1.89, 24.63], [-3.52, 3.96, 25.64], [-3.54, 7.34, 25.67], [-6.97, 3.61, 7.1], [-6.96, 0.15, 7.1], [-7.72, 5.64, 7.7], [-9.92, 1.88, 7.71], [-0.12, 0.13, 8.07], [-0.13, 3.64, 8.07], [-5.54, 5.64, 8.04], [-7.8, 1.88, 8.22], [-8.91, 4.16, 9.05], [-8.9, 7.13, 9.05], [-6.23, 3.37, 9.75], [-6.23, 0.38, 9.75], [-10.32, 5.64, 10.35], [-8.41, 1.88, 10.52], [-7.86, 0.02, 10.74], [-7.86, 3.74, 10.74], [-7.31, 5.64, 10.87], [-5.33, 1.88, 11.16], [-9.43, 4.18, 11.87], [-9.43, 7.11, 11.87], [-6.83, 3.35, 12.43], [-6.83, 0.41, 12.43], [-7.94, 5.64, 13.15], [-9.9, 1.88, 13.33], [0.0, 0.0, 13.53], [0.0, 3.76, 13.53], [-5.78, 5.64, 13.72], [-7.75, 1.88, 13.91], [-8.85, 4.17, 14.62], [-8.85, 7.12, 14.62], [-6.23, 3.35, 15.2], [-6.23, 0.41, 15.2], [-10.36, 5.64, 15.91], [-8.4, 1.88, 16.1], [-7.84, 0.0, 16.29], [-7.84, 3.76, 16.29], [-7.28, 5.64, 16.49], [-5.32, 1.88, 16.67], [-9.45, 4.17, 17.39], [-9.45, 7.12, 17.39], [-6.83, 3.35, 17.96], [-6.83, 0.41, 17.96], [-7.94, 5.64, 18.68], [-9.9, 1.88, 18.86], [0.0, 0.0, 19.06], [0.0, 3.76, 19.06], [-5.78, 5.64, 19.25], [-7.75, 1.88, 19.43], [-8.85, 4.17, 20.15], [-8.85, 7.12, 20.15], [-6.24, 3.35, 20.7], [-6.24, 0.42, 20.7], [-10.34, 5.64, 21.44], [-8.39, 1.88, 21.71], [-7.84, 7.5, 21.81], [-7.84, 3.79, 21.81], [-7.28, 5.64, 22.02], [-5.35, 1.88, 22.18], [-9.44, 4.18, 22.9], [-9.44, 7.11, 22.9], [-6.8, 3.39, 23.44], [-6.8, 0.37, 23.43], [-7.93, 5.64, 24.25], [-10.06, 1.89, 24.43], [-10.44, 7.48, 24.64], [-10.44, 3.82, 24.63], [-5.81, 5.64, 24.89], [-7.9, 1.87, 24.64], [-8.75, 3.92, 25.61], [-8.73, 7.37, 25.58], [-3.95, 6.5, 36.02], [-2.21, 0.23, 33.13], [-3.94, 6.46, 30.36], [-2.05, 7.37, 27.38], [-7.44, 0.23, 36.02], [-5.7, 1.48, 33.13], [-7.36, 0.16, 29.95], [-4.98, 1.72, 27.03], [-0.47, 1.49, 36.02], [-9.18, 2.74, 33.13], [-0.49, 1.46, 30.29], [-9.68, 2.06, 27.05], [-3.95, 2.74, 36.02], [-2.21, 3.99, 33.13], [-3.91, 2.7, 30.34], [-2.13, 3.92, 27.4], [-7.44, 4.0, 36.02], [-5.7, 5.25, 33.13], [-7.35, 3.88, 29.95], [-4.88, 5.6, 26.93], [-0.47, 5.25, 36.02], [-9.18, 6.5, 33.13], [-0.44, 5.23, 30.33], [-9.47, 5.68, 26.97]], "largest_force_eV_per_A": 0.076}, "run_times": ["structure search with the learned potential PET-MAD and D3 (164 atoms): 252 s on 16 vCPUs (Intel Xeon).", "r²SCAN+rVV10 potentials and edges of a bulk crystal in our DFT code (20 atoms): 12 s on 16 vCPUs (AMD EPYC).", "HSE06 band edges of a bulk crystal in our DFT code (20 atoms): 19 s on 16 vCPUs (AMD EPYC).", "r²SCAN+rVV10 relaxation of a slab in our DFT code, 4 runs (24 to 164 atoms): 39 to 4,162 s each on 16 vCPUs (AMD EPYC, Intel Xeon).", "r²SCAN+rVV10 single point of a slab in our DFT code, 2 runs (140 to 164 atoms): 308 to 581 s each on 60 vCPUs (Intel Xeon).", "r²SCAN+rVV10 single point of a slab in our DFT code (24 atoms): 28 s on 16 vCPUs (Intel Xeon)."]}